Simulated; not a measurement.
{"series": "Thermal ALD from Ni(iPr-amd)2 and SiH2I2", "what_changes": "the film or its face", "about": "These values are gathered from the members' own records, and the series may have further members that aren't given here. A pair of members is compared in the methods that have both. The methods disagree on it if two put it in opposite orders, each by more than any stated margin, and it's otherwise too close to tell if one is within that margin. Signs are counted likewise. A percentage is null where the mean size is within the margin. Agreement between methods doesn't show that they're right.", "quantities": [{"quantity": "the lowest temperature at which the precursor by itself goes on depositing its metal, or a carbide, nitride, oxide or phosphide of it, in K", "methods_and_checks": ["Our own mean-field simulations of thermal ALD on one face of the film, every 25 °C from 50 to 650 °C, with rate constants from plane-wave DFT: rev-vdW-DF2's structures and vibrations, and each functional's single points. Doses are 10 Pa of the precursor for 2 s and 100 Pa of each co-reactant for 10 s. optB88-vdW is close kin to rev-vdW-DF2, and RPBE has no dispersion, which can give a molecule a false barrier to landing. The model has only the film's own surface and buries free carbon only where a quantity says so, so it can miss the decomposition that ends a real window. It assumes that by-products never return, so that an uphill cycle can run, that a dose of Si or B limits itself, and that just one layer of a compound film can react in a cycle, and mixes freely. It also assumes that H and a co-reactant's own species don't crowd the precursor's, though in DFT's layers they do. Many windows rest on that, so a note gives rev-vdW-DF2's value with shared crowding where it differs. Each cycle has its own list of steps, whose choice can change a carbon-bearing precursor's growth hundreds of times, and decide whether there is any. A full layer can jam, since a step's products need their whole size in it, which can give a false lack of growth. Growth can be very sensitive to those sizes: making one residue 7% smaller cut one cycle's a hundredfold, and giving fragments that differ only in H their own sizes, in place of one, moved some onsets by over 200 K, in several functionals alike. Growth counts as the film's where it's near its composition, the precursor doesn't go on depositing with its residues, and no one foreign solid stays favoured, with over one atom a nm² of its foreign elements on the face, through all the doses (in unlimited growth, the precursor's) of the last cycle, or of most of the last ones where they swing. One usually is after some dose, so a real film may be impure. Growth doesn't count as self-limited where a longer dose of the precursor, or of a co-reactant with Al or Zn, was found to raise the deposit steeply, to several layers. All four functionals put every checked deposition from a halide, a carbonyl or RuO4 too far uphill, by about half of its enthalpy's mean size, so a lack of growth, or etching, may be false even where they agree. This model missed our pass mark against published processes (70% of each outcome right, and temperatures within 50 K, better than guessing their median and 75% in order). So did an earlier version, whose cases guided its changes. It ran at its own doses, on flat faces, and is fitted to no case, but wasn't built blind to any. Growth counted, self-limited or not, at any temperature that the paper tried, unless one foreign solid stayed favoured. The figures are rev-vdW-DF2's. Its new cases are too few for a pass. Of 6 processes that grew the metal, it grew it in 3, but all of those are just old cases with one more dose. In 6 that grew an oxide or a nitride, it grew no metal, but nothing else either. For 7 precursors, its temperatures of decomposition were a mean 219 K from the published ones (42% of the absolute temperature; +162 K with its sign), or 120 K (23%; +40 K) if their carbon can become graphite, against 85 K for guessing their median. Many of the published ones are only upper bounds, and one is disputed. On the old cases, which are no test of the changes, it grew the metal in 19 of the 24 that did (RPBE in 4, and rev-vdW-DF2 in 2 if every adsorbate crowds every other), and wrongly in 3 of the 11 that didn't. It was off by 78 K (16%; +58 K) in 18 lowest reported temperatures of growth, against 47 K for guessing, and by 267 K (50%; +255 K) in 8 of decomposition, or 126 K (24%; +37 K) with graphite, against 86 K. Temperatures outside 50 to 650 °C count as those ends, and without graphite 9 of the 15 precursors didn't decompose below 650 °C. Most of the processes that grew the metal burn the ligands of Ru, Rh or Ir, and none confirms the model's growth from a chloride, or of a silicide or an aluminide. The model also missed our pass mark on published processes for Co, Cu, Ni, Pt, W and four nitrides, with no silicide or aluminide among them. They were listed beforehand, but the model was then changed after runs on closely related cycles, and a few weren't calculated. In rev-vdW-DF2 it grew the metal in 13 of 15 that did (7 if every adsorbate crowds every other, and 4 in RPBE), though two of those were only a Cu precursor's own decomposition. The count stayed at 13 until more of nitrogen's steps were added, which made it 14, but that came after these results had been seen, so the gain is no test. It grew the metal in just 2 of 12 more that had been set aside as poorer tests. It grew a conducting nitride in 2 of 10 that did, and only from 450 °C. Of 28 that gave an oxide, another nitride or nothing, it wrongly grew the conductor in 11 (4 with that crowding), and nothing in 14. With O₂ or O₃ as the only co-reactant, all 12 processes of Co, Cu, Ni and W really gave oxides, but it gave the metal in 7. It was off by a mean 122 K (23% of the absolute temperature; +89 K with its sign) in 11 lowest reported temperatures of growth, most of all on the nitrides, against 79 K for guessing their median. In 11 temperatures of decomposition, many only bounds and none on Cu or Ni, it was off by 264 K (51%; +264 K), or 135 K (26%; +84 K) with graphite, against 66 K. Those figures count as 650 °C the 2 that didn't grow below that, and the 7 that didn't decompose (1 with graphite)."], "members": [{"member": "NiSi(010)", "note": "No temperature can be given in optB88-vdW and RPBE. Any metal from the precursor by itself grows at this compound face's rates, though it would soon cover the face, so such growth may be false. As the precursor lands, a ligand already lets go of much of its hold on the metal, so its binding includes that, and its first barriers aren't those of the whole molecule. Whether a search finds such a form is partly chance, and can make similar precursors' binding differ by over 2 eV. The precursor's carbon has no sink in the model's main runs, so any that stays shuts the face, and limits the growth by assumption. A lack of deposition by the precursor alone, or a window's upper end, is therefore no sign that it's stable. In the other limit, if its carbon can also become graphite with no barrier, which may be too easy, the precursor alone still stops up to 650 °C in rev-vdW-DF2. Other residues, or fragments that don't reach bare C, can still shut the face, so that is no sign of stability either. Near or below the simulated amounts of N*, DFT's layers rebuild the face or react, so their saturation is unsure, and a real face may go on reacting.", "rev-vdW-DF2": 873.0, "r²SCAN+rVV10": 923.0}, {"member": "NiSi(111)", "note": "No temperature can be given in rev-vdW-DF2, r²SCAN+rVV10 and RPBE. Any metal from the precursor by itself grows at this compound face's rates, though it would soon cover the face, so such growth may be false. At 550 to 600 °C in optB88-vdW the deposit rises in step with the precursor's dose, though the precursor alone deposits almost nothing. That run has only the shared steps, and may crowd the precursor's own O, N or Si differently, so either result may be false. As the precursor lands, a ligand already lets go of much of its hold on the metal, so its binding includes that, and its first barriers aren't those of the whole molecule. Whether a search finds such a form is partly chance, and can make similar precursors' binding differ by over 2 eV. The precursor's carbon has no sink in the model's main runs, so any that stays shuts the face, and limits the growth by assumption. A lack of deposition by the precursor alone, or a window's upper end, is therefore no sign that it's stable. Only bare C atoms and chains become graphite, so any other fragments can jam the face, and delay that by over 100 K.", "optB88-vdW": 748.0}, {"member": "NiSi₂(111)", "note": "No temperature can be given in RPBE. With shared crowding, 773 K. Any metal from the precursor by itself grows at this compound face's rates, though it would soon cover the face, so such growth may be false. As the precursor lands, a ligand already lets go of much of its hold on the metal, so its binding includes that, and its first barriers aren't those of the whole molecule. Whether a search finds such a form is partly chance, and can make similar precursors' binding differ by over 2 eV. The precursor's carbon has no sink in the model's main runs, so any that stays shuts the face, and limits the growth by assumption. A lack of deposition by the precursor alone, or a window's upper end, is therefore no sign that it's stable. Only bare C atoms and chains become graphite, so any other fragments can jam the face, and delay that by over 100 K.", "r²SCAN+rVV10": 673.0}, {"member": "δ-Ni₂Si(100)", "note": "No temperature can be given in RPBE. Perhaps lower in optB88-vdW. With shared crowding, 323 K. Any metal from the precursor by itself grows at this compound face's rates, though it would soon cover the face, so such growth may be false. At 50 and 125 to 175 °C in rev-vdW-DF2 the deposit rises in step with the precursor's dose, though the precursor alone deposits almost nothing. That run has only the shared steps, and may crowd the precursor's own O, N or Si differently, so either result may be false. The precursor's carbon has no sink in the model's main runs, so any that stays shuts the face, and limits the growth by assumption. A lack of deposition by the precursor alone, or a window's upper end, is therefore no sign that it's stable. In the other limit, if its carbon can also become graphite with no barrier, which may be too easy, the precursor alone first goes on depositing at 200 °C in rev-vdW-DF2. Only bare C atoms and chains become graphite, so any other fragments can jam the face, and delay that by over 100 K.", "rev-vdW-DF2": 473.0, "r²SCAN+rVV10": 548.0, "optB88-vdW": 323.0}]}, {"quantity": "the lowest temperature at which one dose of the precursor by itself leaves a C atom a nm² in broken ligands, in K", "methods_and_checks": ["Our own mean-field simulations of thermal ALD on one face of the film, every 25 °C from 50 to 650 °C, with rate constants from plane-wave DFT: rev-vdW-DF2's structures and vibrations, and each functional's single points. Doses are 10 Pa of the precursor for 2 s and 100 Pa of each co-reactant for 10 s. optB88-vdW is close kin to rev-vdW-DF2, and RPBE has no dispersion, which can give a molecule a false barrier to landing. The model has only the film's own surface and buries free carbon only where a quantity says so, so it can miss the decomposition that ends a real window. It assumes that by-products never return, so that an uphill cycle can run, that a dose of Si or B limits itself, and that just one layer of a compound film can react in a cycle, and mixes freely. It also assumes that H and a co-reactant's own species don't crowd the precursor's, though in DFT's layers they do. Many windows rest on that, so a note gives rev-vdW-DF2's value with shared crowding where it differs. Each cycle has its own list of steps, whose choice can change a carbon-bearing precursor's growth hundreds of times, and decide whether there is any. A full layer can jam, since a step's products need their whole size in it, which can give a false lack of growth. Growth can be very sensitive to those sizes: making one residue 7% smaller cut one cycle's a hundredfold, and giving fragments that differ only in H their own sizes, in place of one, moved some onsets by over 200 K, in several functionals alike. Growth counts as the film's where it's near its composition, the precursor doesn't go on depositing with its residues, and no one foreign solid stays favoured, with over one atom a nm² of its foreign elements on the face, through all the doses (in unlimited growth, the precursor's) of the last cycle, or of most of the last ones where they swing. One usually is after some dose, so a real film may be impure. Growth doesn't count as self-limited where a longer dose of the precursor, or of a co-reactant with Al or Zn, was found to raise the deposit steeply, to several layers. All four functionals put every checked deposition from a halide, a carbonyl or RuO4 too far uphill, by about half of its enthalpy's mean size, so a lack of growth, or etching, may be false even where they agree. This model missed our pass mark against published processes (70% of each outcome right, and temperatures within 50 K, better than guessing their median and 75% in order). So did an earlier version, whose cases guided its changes. It ran at its own doses, on flat faces, and is fitted to no case, but wasn't built blind to any. Growth counted, self-limited or not, at any temperature that the paper tried, unless one foreign solid stayed favoured. The figures are rev-vdW-DF2's. Its new cases are too few for a pass. Of 6 processes that grew the metal, it grew it in 3, but all of those are just old cases with one more dose. In 6 that grew an oxide or a nitride, it grew no metal, but nothing else either. For 7 precursors, its temperatures of decomposition were a mean 219 K from the published ones (42% of the absolute temperature; +162 K with its sign), or 120 K (23%; +40 K) if their carbon can become graphite, against 85 K for guessing their median. Many of the published ones are only upper bounds, and one is disputed. On the old cases, which are no test of the changes, it grew the metal in 19 of the 24 that did (RPBE in 4, and rev-vdW-DF2 in 2 if every adsorbate crowds every other), and wrongly in 3 of the 11 that didn't. It was off by 78 K (16%; +58 K) in 18 lowest reported temperatures of growth, against 47 K for guessing, and by 267 K (50%; +255 K) in 8 of decomposition, or 126 K (24%; +37 K) with graphite, against 86 K. Temperatures outside 50 to 650 °C count as those ends, and without graphite 9 of the 15 precursors didn't decompose below 650 °C. Most of the processes that grew the metal burn the ligands of Ru, Rh or Ir, and none confirms the model's growth from a chloride, or of a silicide or an aluminide. The model also missed our pass mark on published processes for Co, Cu, Ni, Pt, W and four nitrides, with no silicide or aluminide among them. They were listed beforehand, but the model was then changed after runs on closely related cycles, and a few weren't calculated. In rev-vdW-DF2 it grew the metal in 13 of 15 that did (7 if every adsorbate crowds every other, and 4 in RPBE), though two of those were only a Cu precursor's own decomposition. The count stayed at 13 until more of nitrogen's steps were added, which made it 14, but that came after these results had been seen, so the gain is no test. It grew the metal in just 2 of 12 more that had been set aside as poorer tests. It grew a conducting nitride in 2 of 10 that did, and only from 450 °C. Of 28 that gave an oxide, another nitride or nothing, it wrongly grew the conductor in 11 (4 with that crowding), and nothing in 14. With O₂ or O₃ as the only co-reactant, all 12 processes of Co, Cu, Ni and W really gave oxides, but it gave the metal in 7. It was off by a mean 122 K (23% of the absolute temperature; +89 K with its sign) in 11 lowest reported temperatures of growth, most of all on the nitrides, against 79 K for guessing their median. In 11 temperatures of decomposition, many only bounds and none on Cu or Ni, it was off by 264 K (51%; +264 K), or 135 K (26%; +84 K) with graphite, against 66 K. Those figures count as 650 °C the 2 that didn't grow below that, and the 7 that didn't decompose (1 with graphite)."], "members": [{"member": "NiSi(010)", "note": "Perhaps lower in rev-vdW-DF2, r²SCAN+rVV10, optB88-vdW and RPBE. Any metal from the precursor by itself grows at this compound face's rates, though it would soon cover the face, so such growth may be false. As the precursor lands, a ligand already lets go of much of its hold on the metal, so its binding includes that, and its first barriers aren't those of the whole molecule. Whether a search finds such a form is partly chance, and can make similar precursors' binding differ by over 2 eV. The precursor's carbon has no sink in the model's main runs, so any that stays shuts the face, and limits the growth by assumption. A lack of deposition by the precursor alone, or a window's upper end, is therefore no sign that it's stable. In the other limit, if its carbon can also become graphite with no barrier, which may be too easy, the precursor alone still stops up to 650 °C in rev-vdW-DF2. Other residues, or fragments that don't reach bare C, can still shut the face, so that is no sign of stability either. Near or below the simulated amounts of N*, DFT's layers rebuild the face or react, so their saturation is unsure, and a real face may go on reacting.", "rev-vdW-DF2": 323.0, "r²SCAN+rVV10": 323.0, "optB88-vdW": 323.0, "RPBE": 323.0}, {"member": "NiSi(111)", "note": "None up to 923 K in RPBE. Perhaps lower in rev-vdW-DF2, r²SCAN+rVV10 and optB88-vdW. Any metal from the precursor by itself grows at this compound face's rates, though it would soon cover the face, so such growth may be false. At 550 to 600 °C in optB88-vdW the deposit rises in step with the precursor's dose, though the precursor alone deposits almost nothing. That run has only the shared steps, and may crowd the precursor's own O, N or Si differently, so either result may be false. As the precursor lands, a ligand already lets go of much of its hold on the metal, so its binding includes that, and its first barriers aren't those of the whole molecule. Whether a search finds such a form is partly chance, and can make similar precursors' binding differ by over 2 eV. The precursor's carbon has no sink in the model's main runs, so any that stays shuts the face, and limits the growth by assumption. A lack of deposition by the precursor alone, or a window's upper end, is therefore no sign that it's stable. Only bare C atoms and chains become graphite, so any other fragments can jam the face, and delay that by over 100 K.", "rev-vdW-DF2": 323.0, "r²SCAN+rVV10": 323.0, "optB88-vdW": 323.0}, {"member": "NiSi₂(111)", "note": "None up to 923 K in RPBE. Any metal from the precursor by itself grows at this compound face's rates, though it would soon cover the face, so such growth may be false. As the precursor lands, a ligand already lets go of much of its hold on the metal, so its binding includes that, and its first barriers aren't those of the whole molecule. Whether a search finds such a form is partly chance, and can make similar precursors' binding differ by over 2 eV. The precursor's carbon has no sink in the model's main runs, so any that stays shuts the face, and limits the growth by assumption. A lack of deposition by the precursor alone, or a window's upper end, is therefore no sign that it's stable. Only bare C atoms and chains become graphite, so any other fragments can jam the face, and delay that by over 100 K."}, {"member": "δ-Ni₂Si(100)", "note": "None up to 923 K in RPBE. Perhaps lower in rev-vdW-DF2, r²SCAN+rVV10 and optB88-vdW. Any metal from the precursor by itself grows at this compound face's rates, though it would soon cover the face, so such growth may be false. At 50 and 125 to 175 °C in rev-vdW-DF2 the deposit rises in step with the precursor's dose, though the precursor alone deposits almost nothing. That run has only the shared steps, and may crowd the precursor's own O, N or Si differently, so either result may be false. The precursor's carbon has no sink in the model's main runs, so any that stays shuts the face, and limits the growth by assumption. A lack of deposition by the precursor alone, or a window's upper end, is therefore no sign that it's stable. In the other limit, if its carbon can also become graphite with no barrier, which may be too easy, the precursor alone first goes on depositing at 200 °C in rev-vdW-DF2. Only bare C atoms and chains become graphite, so any other fragments can jam the face, and delay that by over 100 K.", "rev-vdW-DF2": 323.0, "r²SCAN+rVV10": 323.0, "optB88-vdW": 323.0}]}, {"quantity": "the lowest temperature at which the precursor by itself goes on depositing if its carbon can also become graphite with no barrier, in K", "methods_and_checks": ["Our own mean-field simulations of thermal ALD on one face of the film, every 25 °C from 50 to 650 °C, with rate constants from plane-wave DFT: rev-vdW-DF2's structures and vibrations, and each functional's single points. Doses are 10 Pa of the precursor for 2 s and 100 Pa of each co-reactant for 10 s. optB88-vdW is close kin to rev-vdW-DF2, and RPBE has no dispersion, which can give a molecule a false barrier to landing. The model has only the film's own surface and buries free carbon only where a quantity says so, so it can miss the decomposition that ends a real window. It assumes that by-products never return, so that an uphill cycle can run, that a dose of Si or B limits itself, and that just one layer of a compound film can react in a cycle, and mixes freely. It also assumes that H and a co-reactant's own species don't crowd the precursor's, though in DFT's layers they do. Many windows rest on that, so a note gives rev-vdW-DF2's value with shared crowding where it differs. Each cycle has its own list of steps, whose choice can change a carbon-bearing precursor's growth hundreds of times, and decide whether there is any. A full layer can jam, since a step's products need their whole size in it, which can give a false lack of growth. Growth can be very sensitive to those sizes: making one residue 7% smaller cut one cycle's a hundredfold, and giving fragments that differ only in H their own sizes, in place of one, moved some onsets by over 200 K, in several functionals alike. Growth counts as the film's where it's near its composition, the precursor doesn't go on depositing with its residues, and no one foreign solid stays favoured, with over one atom a nm² of its foreign elements on the face, through all the doses (in unlimited growth, the precursor's) of the last cycle, or of most of the last ones where they swing. One usually is after some dose, so a real film may be impure. Growth doesn't count as self-limited where a longer dose of the precursor, or of a co-reactant with Al or Zn, was found to raise the deposit steeply, to several layers. All four functionals put every checked deposition from a halide, a carbonyl or RuO4 too far uphill, by about half of its enthalpy's mean size, so a lack of growth, or etching, may be false even where they agree. This model missed our pass mark against published processes (70% of each outcome right, and temperatures within 50 K, better than guessing their median and 75% in order). So did an earlier version, whose cases guided its changes. It ran at its own doses, on flat faces, and is fitted to no case, but wasn't built blind to any. Growth counted, self-limited or not, at any temperature that the paper tried, unless one foreign solid stayed favoured. The figures are rev-vdW-DF2's. Its new cases are too few for a pass. Of 6 processes that grew the metal, it grew it in 3, but all of those are just old cases with one more dose. In 6 that grew an oxide or a nitride, it grew no metal, but nothing else either. For 7 precursors, its temperatures of decomposition were a mean 219 K from the published ones (42% of the absolute temperature; +162 K with its sign), or 120 K (23%; +40 K) if their carbon can become graphite, against 85 K for guessing their median. Many of the published ones are only upper bounds, and one is disputed. On the old cases, which are no test of the changes, it grew the metal in 19 of the 24 that did (RPBE in 4, and rev-vdW-DF2 in 2 if every adsorbate crowds every other), and wrongly in 3 of the 11 that didn't. It was off by 78 K (16%; +58 K) in 18 lowest reported temperatures of growth, against 47 K for guessing, and by 267 K (50%; +255 K) in 8 of decomposition, or 126 K (24%; +37 K) with graphite, against 86 K. Temperatures outside 50 to 650 °C count as those ends, and without graphite 9 of the 15 precursors didn't decompose below 650 °C. Most of the processes that grew the metal burn the ligands of Ru, Rh or Ir, and none confirms the model's growth from a chloride, or of a silicide or an aluminide. The model also missed our pass mark on published processes for Co, Cu, Ni, Pt, W and four nitrides, with no silicide or aluminide among them. They were listed beforehand, but the model was then changed after runs on closely related cycles, and a few weren't calculated. In rev-vdW-DF2 it grew the metal in 13 of 15 that did (7 if every adsorbate crowds every other, and 4 in RPBE), though two of those were only a Cu precursor's own decomposition. The count stayed at 13 until more of nitrogen's steps were added, which made it 14, but that came after these results had been seen, so the gain is no test. It grew the metal in just 2 of 12 more that had been set aside as poorer tests. It grew a conducting nitride in 2 of 10 that did, and only from 450 °C. Of 28 that gave an oxide, another nitride or nothing, it wrongly grew the conductor in 11 (4 with that crowding), and nothing in 14. With O₂ or O₃ as the only co-reactant, all 12 processes of Co, Cu, Ni and W really gave oxides, but it gave the metal in 7. It was off by a mean 122 K (23% of the absolute temperature; +89 K with its sign) in 11 lowest reported temperatures of growth, most of all on the nitrides, against 79 K for guessing their median. In 11 temperatures of decomposition, many only bounds and none on Cu or Ni, it was off by 264 K (51%; +264 K), or 135 K (26%; +84 K) with graphite, against 66 K. Those figures count as 650 °C the 2 that didn't grow below that, and the 7 that didn't decompose (1 with graphite)."], "members": [{"member": "NiSi(010)", "note": "No temperature can be given in rev-vdW-DF2, r²SCAN+rVV10, optB88-vdW and RPBE. Any metal from the precursor by itself grows at this compound face's rates, though it would soon cover the face, so such growth may be false. As the precursor lands, a ligand already lets go of much of its hold on the metal, so its binding includes that, and its first barriers aren't those of the whole molecule. Whether a search finds such a form is partly chance, and can make similar precursors' binding differ by over 2 eV. The precursor's carbon has no sink in the model's main runs, so any that stays shuts the face, and limits the growth by assumption. A lack of deposition by the precursor alone, or a window's upper end, is therefore no sign that it's stable. In the other limit, if its carbon can also become graphite with no barrier, which may be too easy, the precursor alone still stops up to 650 °C in rev-vdW-DF2. Other residues, or fragments that don't reach bare C, can still shut the face, so that is no sign of stability either. Near or below the simulated amounts of N*, DFT's layers rebuild the face or react, so their saturation is unsure, and a real face may go on reacting."}, {"member": "NiSi(111)", "note": "No temperature can be given in RPBE. Any metal from the precursor by itself grows at this compound face's rates, though it would soon cover the face, so such growth may be false. At 550 to 600 °C in optB88-vdW the deposit rises in step with the precursor's dose, though the precursor alone deposits almost nothing. That run has only the shared steps, and may crowd the precursor's own O, N or Si differently, so either result may be false. As the precursor lands, a ligand already lets go of much of its hold on the metal, so its binding includes that, and its first barriers aren't those of the whole molecule. Whether a search finds such a form is partly chance, and can make similar precursors' binding differ by over 2 eV. The precursor's carbon has no sink in the model's main runs, so any that stays shuts the face, and limits the growth by assumption. A lack of deposition by the precursor alone, or a window's upper end, is therefore no sign that it's stable. Only bare C atoms and chains become graphite, so any other fragments can jam the face, and delay that by over 100 K.", "r²SCAN+rVV10": 698.0, "optB88-vdW": 673.0}, {"member": "NiSi₂(111)", "note": "No temperature can be given in RPBE. With shared crowding, none. Any metal from the precursor by itself grows at this compound face's rates, though it would soon cover the face, so such growth may be false. As the precursor lands, a ligand already lets go of much of its hold on the metal, so its binding includes that, and its first barriers aren't those of the whole molecule. Whether a search finds such a form is partly chance, and can make similar precursors' binding differ by over 2 eV. The precursor's carbon has no sink in the model's main runs, so any that stays shuts the face, and limits the growth by assumption. A lack of deposition by the precursor alone, or a window's upper end, is therefore no sign that it's stable. Only bare C atoms and chains become graphite, so any other fragments can jam the face, and delay that by over 100 K.", "r²SCAN+rVV10": 673.0}, {"member": "δ-Ni₂Si(100)", "note": "No temperature can be given in RPBE. Perhaps lower in optB88-vdW. With shared crowding, 323 K. Any metal from the precursor by itself grows at this compound face's rates, though it would soon cover the face, so such growth may be false. At 50 and 125 to 175 °C in rev-vdW-DF2 the deposit rises in step with the precursor's dose, though the precursor alone deposits almost nothing. That run has only the shared steps, and may crowd the precursor's own O, N or Si differently, so either result may be false. The precursor's carbon has no sink in the model's main runs, so any that stays shuts the face, and limits the growth by assumption. A lack of deposition by the precursor alone, or a window's upper end, is therefore no sign that it's stable. In the other limit, if its carbon can also become graphite with no barrier, which may be too easy, the precursor alone first goes on depositing at 200 °C in rev-vdW-DF2. Only bare C atoms and chains become graphite, so any other fragments can jam the face, and delay that by over 100 K.", "rev-vdW-DF2": 473.0, "r²SCAN+rVV10": 548.0, "optB88-vdW": 323.0}]}, {"quantity": "the width of the film's window of self-limited growth up to 400 °C, in K (25 for each temperature in it)", "methods_and_checks": ["Our own mean-field simulations of thermal ALD on one face of the film, every 25 °C from 50 to 650 °C, with rate constants from plane-wave DFT: rev-vdW-DF2's structures and vibrations, and each functional's single points. Doses are 10 Pa of the precursor for 2 s and 100 Pa of each co-reactant for 10 s. optB88-vdW is close kin to rev-vdW-DF2, and RPBE has no dispersion, which can give a molecule a false barrier to landing. The model has only the film's own surface and buries free carbon only where a quantity says so, so it can miss the decomposition that ends a real window. It assumes that by-products never return, so that an uphill cycle can run, that a dose of Si or B limits itself, and that just one layer of a compound film can react in a cycle, and mixes freely. It also assumes that H and a co-reactant's own species don't crowd the precursor's, though in DFT's layers they do. Many windows rest on that, so a note gives rev-vdW-DF2's value with shared crowding where it differs. Each cycle has its own list of steps, whose choice can change a carbon-bearing precursor's growth hundreds of times, and decide whether there is any. A full layer can jam, since a step's products need their whole size in it, which can give a false lack of growth. Growth can be very sensitive to those sizes: making one residue 7% smaller cut one cycle's a hundredfold, and giving fragments that differ only in H their own sizes, in place of one, moved some onsets by over 200 K, in several functionals alike. Growth counts as the film's where it's near its composition, the precursor doesn't go on depositing with its residues, and no one foreign solid stays favoured, with over one atom a nm² of its foreign elements on the face, through all the doses (in unlimited growth, the precursor's) of the last cycle, or of most of the last ones where they swing. One usually is after some dose, so a real film may be impure. Growth doesn't count as self-limited where a longer dose of the precursor, or of a co-reactant with Al or Zn, was found to raise the deposit steeply, to several layers. All four functionals put every checked deposition from a halide, a carbonyl or RuO4 too far uphill, by about half of its enthalpy's mean size, so a lack of growth, or etching, may be false even where they agree. This model missed our pass mark against published processes (70% of each outcome right, and temperatures within 50 K, better than guessing their median and 75% in order). So did an earlier version, whose cases guided its changes. It ran at its own doses, on flat faces, and is fitted to no case, but wasn't built blind to any. Growth counted, self-limited or not, at any temperature that the paper tried, unless one foreign solid stayed favoured. The figures are rev-vdW-DF2's. Its new cases are too few for a pass. Of 6 processes that grew the metal, it grew it in 3, but all of those are just old cases with one more dose. In 6 that grew an oxide or a nitride, it grew no metal, but nothing else either. For 7 precursors, its temperatures of decomposition were a mean 219 K from the published ones (42% of the absolute temperature; +162 K with its sign), or 120 K (23%; +40 K) if their carbon can become graphite, against 85 K for guessing their median. Many of the published ones are only upper bounds, and one is disputed. On the old cases, which are no test of the changes, it grew the metal in 19 of the 24 that did (RPBE in 4, and rev-vdW-DF2 in 2 if every adsorbate crowds every other), and wrongly in 3 of the 11 that didn't. It was off by 78 K (16%; +58 K) in 18 lowest reported temperatures of growth, against 47 K for guessing, and by 267 K (50%; +255 K) in 8 of decomposition, or 126 K (24%; +37 K) with graphite, against 86 K. Temperatures outside 50 to 650 °C count as those ends, and without graphite 9 of the 15 precursors didn't decompose below 650 °C. Most of the processes that grew the metal burn the ligands of Ru, Rh or Ir, and none confirms the model's growth from a chloride, or of a silicide or an aluminide. The model also missed our pass mark on published processes for Co, Cu, Ni, Pt, W and four nitrides, with no silicide or aluminide among them. They were listed beforehand, but the model was then changed after runs on closely related cycles, and a few weren't calculated. In rev-vdW-DF2 it grew the metal in 13 of 15 that did (7 if every adsorbate crowds every other, and 4 in RPBE), though two of those were only a Cu precursor's own decomposition. The count stayed at 13 until more of nitrogen's steps were added, which made it 14, but that came after these results had been seen, so the gain is no test. It grew the metal in just 2 of 12 more that had been set aside as poorer tests. It grew a conducting nitride in 2 of 10 that did, and only from 450 °C. Of 28 that gave an oxide, another nitride or nothing, it wrongly grew the conductor in 11 (4 with that crowding), and nothing in 14. With O₂ or O₃ as the only co-reactant, all 12 processes of Co, Cu, Ni and W really gave oxides, but it gave the metal in 7. It was off by a mean 122 K (23% of the absolute temperature; +89 K with its sign) in 11 lowest reported temperatures of growth, most of all on the nitrides, against 79 K for guessing their median. In 11 temperatures of decomposition, many only bounds and none on Cu or Ni, it was off by 264 K (51%; +264 K), or 135 K (26%; +84 K) with graphite, against 66 K. Those figures count as 650 °C the 2 that didn't grow below that, and the 7 that didn't decompose (1 with graphite)."], "members": [{"member": "NiSi(010)", "note": "Any metal from the precursor by itself grows at this compound face's rates, though it would soon cover the face, so such growth may be false. As the precursor lands, a ligand already lets go of much of its hold on the metal, so its binding includes that, and its first barriers aren't those of the whole molecule. Whether a search finds such a form is partly chance, and can make similar precursors' binding differ by over 2 eV. The precursor's carbon has no sink in the model's main runs, so any that stays shuts the face, and limits the growth by assumption. A lack of deposition by the precursor alone, or a window's upper end, is therefore no sign that it's stable. In the other limit, if its carbon can also become graphite with no barrier, which may be too easy, the precursor alone still stops up to 650 °C in rev-vdW-DF2. Other residues, or fragments that don't reach bare C, can still shut the face, so that is no sign of stability either. Near or below the simulated amounts of N*, DFT's layers rebuild the face or react, so their saturation is unsure, and a real face may go on reacting.", "rev-vdW-DF2": 0.0, "r²SCAN+rVV10": 0.0, "optB88-vdW": 0.0}, {"member": "NiSi(111)", "note": "Any metal from the precursor by itself grows at this compound face's rates, though it would soon cover the face, so such growth may be false. At 550 to 600 °C in optB88-vdW the deposit rises in step with the precursor's dose, though the precursor alone deposits almost nothing. That run has only the shared steps, and may crowd the precursor's own O, N or Si differently, so either result may be false. As the precursor lands, a ligand already lets go of much of its hold on the metal, so its binding includes that, and its first barriers aren't those of the whole molecule. Whether a search finds such a form is partly chance, and can make similar precursors' binding differ by over 2 eV. The precursor's carbon has no sink in the model's main runs, so any that stays shuts the face, and limits the growth by assumption. A lack of deposition by the precursor alone, or a window's upper end, is therefore no sign that it's stable. Only bare C atoms and chains become graphite, so any other fragments can jam the face, and delay that by over 100 K. Growth counts as self-limited at 525 °C in optB88-vdW, though it's unlimited at a lower temperature. Only thresholds tell the two apart, so it may still rise in step with the dose.", "rev-vdW-DF2": 0.0, "r²SCAN+rVV10": 0.0, "optB88-vdW": 0.0, "RPBE": 0.0}, {"member": "NiSi₂(111)", "note": "Any metal from the precursor by itself grows at this compound face's rates, though it would soon cover the face, so such growth may be false. As the precursor lands, a ligand already lets go of much of its hold on the metal, so its binding includes that, and its first barriers aren't those of the whole molecule. Whether a search finds such a form is partly chance, and can make similar precursors' binding differ by over 2 eV. The precursor's carbon has no sink in the model's main runs, so any that stays shuts the face, and limits the growth by assumption. A lack of deposition by the precursor alone, or a window's upper end, is therefore no sign that it's stable. Only bare C atoms and chains become graphite, so any other fragments can jam the face, and delay that by over 100 K. ", "rev-vdW-DF2": 0.0, "r²SCAN+rVV10": 0.0, "optB88-vdW": 0.0, "RPBE": 0.0}, {"member": "δ-Ni₂Si(100)", "note": "Any metal from the precursor by itself grows at this compound face's rates, though it would soon cover the face, so such growth may be false. At 50 and 125 to 175 °C in rev-vdW-DF2 the deposit rises in step with the precursor's dose, though the precursor alone deposits almost nothing. That run has only the shared steps, and may crowd the precursor's own O, N or Si differently, so either result may be false. The precursor's carbon has no sink in the model's main runs, so any that stays shuts the face, and limits the growth by assumption. A lack of deposition by the precursor alone, or a window's upper end, is therefore no sign that it's stable. In the other limit, if its carbon can also become graphite with no barrier, which may be too easy, the precursor alone first goes on depositing at 200 °C in rev-vdW-DF2. Only bare C atoms and chains become graphite, so any other fragments can jam the face, and delay that by over 100 K. At 300 °C in optB88-vdW the cycles don't settle, but swing, and their mean is given. Such swings need the model's uniform layer, and may not be real. In rev-vdW-DF2 at 250 to 300 °C a dose converts or removes nearly all of the main solid in the one layer within reach, so with a deeper reach it might go on. Near or below the simulated amounts of Si*, DFT's layers rebuild the face or react, so their saturation is unsure, and a real face may go on reacting.", "rev-vdW-DF2": 0.0, "r²SCAN+rVV10": 0.0, "optB88-vdW": 0.0, "RPBE": 0.0}]}]}